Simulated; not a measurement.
{"formula": "Mg3WN3", "space_group": "Cmcm", "property": "Bader charges", "method": {"name": "r²SCAN, with Bader's analysis of the density", "program": "our DFT code", "known_error": "In our tests on over 100 crystals, our DFT code's and VASP's mean charges of an element differed by 0.01 e in the median, and by about 0.3 e at most, in perchlorates, where our DFT code's match a calculation with all the electrons."}, "notes": ["A Bader charge is not an oxidation state: in a salt it's usually smaller, and in an alloy it also counts how the atoms share the space.", "Our own script averages the atoms' charges, and gives any maximum of the density on a bond between two like atoms of a non-metal or metalloid to those atoms.", "Electrons between the atoms, as in an electride, count as an atom's unless the density has a maximum there.", "The values leave out spin–orbit coupling."], "caution": "The crystal's structure or ground state is in some doubt; see the notes after the results.", "structure": {"cell": {"a": 8.422, "b": 8.61, "c": 4.433}, "sites": [["Mg", "4c", 0, 0.1101, 0.25], ["Mg", "8g", 0.2496, 0.3731, 0.25], ["W", "4c", 0, 0.6295, 0.25], ["N", "4c", 0, 0.8576, 0.25], ["N", "8g", 0.2314, 0.6203, 0.25]], "relaxed_in": "r²SCAN", "starting_structure": "a guess, made by putting other elements into a known structure and scaling its cell"}, "values": {"mean_charges_e": {"Mg": 1.7, "W": 1.0, "N": -2.04}, "mean_basin_volumes_Å3": {"Mg": 4.9, "W": 19.5, "N": 15.4}}, "ground_state": {"method": "r²SCAN", "program": "our DFT code", "energy_above_hull_meV_per_atom": 189, "magnetic_order": "none"}, "notes_on_the_results": {"notes": ["The remaining notes are on the crystal's structure and ground state.", "The crystal's relaxation moved far from the starting structure.", "The ground state's bands, in r²SCAN, touch or overlap only slightly, and that functional can close a real gap."]}, "run_times": {"this_property": ["Our DFT code, r²SCAN single point with Bader charges (14 atoms, 512 k-points): 10 s on 16 vCPUs (AMD EPYC)."]}}